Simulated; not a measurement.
{"property": "ideal shear strength", "host": "SnS2", "host_structure": "1T", "load": "shear on (0 0 0 1) along [2 -1 -1 0]", "series": ["Ideal strengths of 1T-SnS2", "The ideal strength of 1T crystals in shear on (0 0 0 1) along [2 -1 -1 0]"], "definition": "The crystal's (0 0 0 1) planes, whose normal is z, are sheared evenly towards [2 -1 -1 0], which is x, with its atoms and the other five stresses relaxed. The ideal strength is the first peak of the true stress against the engineering strain, along a path that keeps the cell's periodicity and the symmetry that the load leaves. It is an upper bound for a crystal with no defects, and real ones usually fail far below it.", "method": "r²SCAN+rVV10, rev-vdW-DF2 and optB88-vdW each relaxed the crystal and followed its own path, in VASP 6.6.1 (a patched build), in a cell of 3 atoms with 1,944 k-points and Gaussian smearing of 0.1 eV. All values are from plane waves to 600 eV and the PAW datasets Sn_d_GW and S_h. Stresses were corrected for the basis's Pulay stress. An optimiser of ours relaxed whatever the load's symmetry leaves free, until what was left should change the stress by about 1% or 0.02 GPa, though a point, even the peak, can be some 6% high where the crystal is about to give way. The highest point was then nudged, within that symmetry, and relaxed again more tightly. A fall of under 2% or 0.03 GPa isn't counted as a peak. The peak is the highest calculated point, so its strain can be off by half a step, and its stress can be about 2% low. The runs had no spin. r²SCAN+rVV10's path was tested near its highest stress, and further back if it was unstable there. The test took the phonons by finite displacements (Phonopy), at the 12 wavevectors of a supercell of 36 atoms with 21 k-points, and long waves in every direction from the elastic constants under that stress. It misses instabilities at other wavevectors, and any that has healed by that strain. Wavevectors are in the conventional cell's reciprocal vectors. Gaps are those on the k-mesh. There is no spin–orbit coupling, zero-point motion or temperature.", "known_errors": "On the cases calculated so far, the main method missed its check against published measurements, most of them taken from abstracts or at second hand: a crystal's lowest limit in shear differed from the stress at an indenter's first pop-in by 38% (1.9 GPa) at the median of 22 crystals, and was the higher in 12, and the order was right in 83% of the pairs whose measurements differ by over 30%. In a sample of cases, a finer k-mesh with less smearing moved most peaks by under 1%, but several metals' by up to 7%. Where a curve pauses, the mesh can also decide whether that pause counts as the first peak, and so change the value severalfold. Single points in a second code, our DFT code, on the same structures gave most peak stresses within 2%, and all over 1 GPa within 6%. ", "peak_stress_GPa": {"r2SCAN+rVV10": 0.44}, "strain_at_the_peak_percent": {"r2SCAN+rVV10": 7.8, "rev-vdW-DF2": 8.8, "optB88-vdW": 8.8}, "how_the_path_ends": {"r2SCAN+rVV10, rev-vdW-DF2 and optB88-vdW": "The stress passes through a smooth peak."}, "earlier_instability": "In r²SCAN+rVV10 no tested phonon or long wave is clearly unstable at a strain of 6.1%, where the stress is 97% of its highest.", "peak_stress_over_modulus_under_this_load_r2SCAN+rVV10": 0.045, "unstrained_crystal": {"space_group": "P-3m1 (164)", "conventional_cell_to_which_the_indices_refer": {"r2SCAN+rVV10": {"a_ang": 3.663, "c_ang": 5.958, "gamma": 120.0}, "rev-vdW-DF2": {"a_ang": 3.687, "c_ang": 5.882, "gamma": 120.0}, "optB88-vdW": {"a_ang": 3.71, "c_ang": 5.908, "gamma": 120.0}}, "modulus_under_this_load_from_the_elastic_constants_r2SCAN+rVV10_GPa": 9.7, "the_same_from_a_parabola_through_the_path's_first_three_points_r2SCAN+rVV10_GPa": 9.6, "structure_r2SCAN+rVV10": {"cell_ang": [[3.663, 0.0, 0.0], [-1.831, 3.172, 0.0], [0.0, 0.0, 5.958]], "atoms_ang": ["Sn 0.000 0.000 0.000", "S 0.000 2.115 1.464", "S 1.831 1.057 4.494"]}}, "path_r2SCAN+rVV10": {"columns": ["strain_percent", "stress_GPa", "energy_meV_per_atom", "volume_change_percent", "strain_along_z_percent", "the_Sn–S_bond_that_stretches_most_ang", "space_between_layers_ang", "gap_eV"], "rows": ["0.0 | 0.0 | 0.0 | 0.0 | 0.0 | 2.572 | 3.029 | 1.73", "1.4 | 0.13 | 0.1 | 0.0 | 0.0 | 2.574 | 3.031 | 1.73", "3.5 | 0.3 | 0.8 | 0.2 | 0.3 | 2.577 | 3.045 | 1.73", "5.2 | 0.39 | 1.7 | 0.5 | 0.6 | 2.578 | 3.063 | 1.74", "6.1 | 0.42 | 2.2 | 0.7 | 0.8 | 2.579 | 3.074 | 1.73", "7.0 | 0.43 | 2.7 | 0.9 | 1.0 | 2.579 | 3.086 | 1.72", "7.8 | 0.44 | 3.2 | 1.1 | 1.2 | 2.579 | 3.097 | 1.71", "8.8 | 0.43 | 3.8 | 1.3 | 1.4 | 2.579 | 3.112 | 1.69", "10.5 | 0.38 | 4.8 | 1.7 | 1.8 | 2.578 | 3.136 | 1.66"]}, "tests_of_stability_r2SCAN+rVV10": {"columns": ["strain_percent", "lowest_phonon", "stiffness_of_the_softest_long_wave_GPa"], "rows": ["6.1 | 1.58 THz at q = (0.333, -0.167, 0.333) | 1.3"]}, "path_rev-vdW-DF2_strain_percent_and_stress_GPa": "0.0 0.0; 1.4 0.14; 3.5 0.32; 5.2 0.43; 6.1 0.47; 7.0 0.49; 8.2 0.5; 8.8 0.52; 9.2 0.51; 9.6 0.48; 10.5 0.46; 14.0 0.3", "path_optB88-vdW_strain_percent_and_stress_GPa": "0.0 0.0; 1.4 0.13; 3.5 0.3; 5.2 0.41; 6.1 0.45; 7.0 0.47; 8.8 0.49; 9.6 0.47; 10.5 0.45; 14.0 0.3", "at_the_highest_stress_r2SCAN+rVV10": {"space_group": "P-1 (2)", "stresses_xx_yy_zz_yz_xz_xy_GPa_tension_positive": [0.01, 0.0, 0.0, 0.0, 0.44, 0.0], "bonds_in_the_cell_with_their_lengths_unstrained_and_here_ang": ["2 Sn–S: 2.57 to 2.58", "4 Sn–S: 2.57 to 2.57"], "structure": {"cell_ang": [[3.659, 0.0, 0.0], [-1.824, 3.173, 0.0], [0.462, -0.155, 6.027]], "atoms_ang": ["Sn 0.000 0.000 0.000", "S 0.015 2.114 1.465", "S 2.282 0.905 4.562"]}}, "run_times": ["r²SCAN+rVV10 relaxation of the crystal, in VASP (3 atoms): 1,104 s on 16 vCPUs (Intel Xeon).", "r²SCAN+rVV10 relaxations along the path, in VASP, 3 runs (3 atoms): 1,209 to 1,465 s each on 16 vCPUs (AMD EPYC, Intel Xeon).", "r²SCAN+rVV10 phonons and stiffness of the unstrained crystal, in VASP (24 atoms): 2,078 s on 32 vCPUs (AMD EPYC).", "r²SCAN+rVV10 phonons and stiffness of the strained crystal, in VASP (36 atoms): 4,384 s on 32 vCPUs (Intel Xeon).", "rev-vdW-DF2 relaxation of the crystal, in VASP (3 atoms): 253 s on 16 vCPUs (AMD EPYC).", "rev-vdW-DF2 relaxations along the path, in VASP, 2 runs (3 atoms): 1,057 to 1,216 s each on 16 vCPUs (AMD EPYC).", "optB88-vdW relaxation of the crystal, in VASP (3 atoms): 255 s on 16 vCPUs (AMD EPYC).", "optB88-vdW relaxations along the path, in VASP (3 atoms): 1,204 s on 16 vCPUs (AMD EPYC)."]}